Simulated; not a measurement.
{"formula": "Zr4AlSn", "space_group": "I422", "property": "orbital make-up of the electronic states", "method": {"name": "r²SCAN, with Löwdin's projections of the states", "program": "our DFT code", "known_error": "In our tests on 61 crystals, our DFT code and VASP agreed within 0.05 eV on a centre and 1 point on a share nine times in ten, but another choice of orbitals often changes a share by 10 to 60% of itself, and typically moves a centre by 0.1 eV, or by 0.3 for an early metal's d and 0.7 for a metal's p."}, "notes": ["Our DFT code projects the states on free atoms' orbitals, made orthogonal by Löwdin's method, and our own script averages over energy, so counts and shares are approximate.", "A shell's centre is the mean energy of the middle 80% of its filled states, over all its element's atoms, and its marks are the means around their 10% and 90% points. Its count includes its share of the bonds, so a formally empty shell has one too.", "Energies are from the Fermi level, and states are counted down to −17 eV. A shell may have gaps between its marks, so its centre is a mean and needn't be a level. Weight in a distant band can pull a mark far out, and the centre too.", "Densities of states are of both spins, and are converged to about 5%, except beside narrow peaks and in dips. Those at the Fermi level are averaged over about 0.1 eV, so beside a steep edge they take in its tail.", "The rest of the states lies in shells that aren't named, such as most elements' outer s, or in no orbital, as between the atoms. Most metals' empty p shells aren't projected on, so their neighbours' counts and shares take in part of that weight.", "These states are calculated without spin–orbit coupling, which would split Sn 5p."], "structure": {"cell": {"a": 6.895, "c": 5.542}, "sites": [["Zr", "8j", 0.1506, 0.6506, 0.25], ["Al", "2a", 0, 0, 0], ["Sn", "2b", 0, 0, 0.5]], "relaxed_in": "r²SCAN", "starting_structure": "a guess, made by putting other elements into a structure that a learned potential had relaxed, and scaling its cell"}, "values": {"filled_shells": {"Zr 4d": {"electrons_per_atom": 3.1, "centre_eV": -1.11, "lower_mark_eV": -3.4, "upper_mark_eV": -0.3}, "Al 3p": {"electrons_per_atom": 2.4, "centre_eV": -2.03, "lower_mark_eV": -6.0, "upper_mark_eV": -0.5}, "Sn 5s": {"electrons_per_atom": 1.2, "centre_eV": -7.97, "lower_mark_eV": -8.8, "upper_mark_eV": -3.5}, "Sn 5p": {"electrons_per_atom": 3.0, "centre_eV": -2.72, "lower_mark_eV": -5.3, "upper_mark_eV": -0.9}}, "states_at_the_fermi_level_per_eV_per_atom": 0.78, "mean_states_per_eV_per_atom_in_ranges_from_the_fermi_level": {"−1.5 to 0 eV": 1.33, "−0.3 to 0 eV": 0.79, "0 to 0.3 eV": 0.54, "0 to 1.5 eV": 0.6}, "shares_at_the_fermi_level_percent": {"Zr 4d": 77, "Al 3p": 8, "Sn 5p": 3, "the rest": 12}, "states_at_the_fermi_level_per_eV_per_atom_of_its_element": {"Zr 4d": 0.89, "Al 3p": 0.37, "Sn 5s": 0.007, "Sn 5p": 0.16}}, "ground_state": {"method": "r²SCAN", "program": "our DFT code", "energy_above_hull_meV_per_atom": 44, "magnetic_order": "none"}, "notes_on_the_results": {"notes": ["Within 1.5 eV of the Fermi level the density of states, per eV and atom and averaged over about 0.1 eV, is highest (1.82) at −0.45 eV. It stays above half of that from −1.53 to −0.23 eV, which reaches beyond those 1.5 eV. Within 1.5 eV of the Fermi level it is lowest (0.37) at +0.30 eV."]}, "run_times": {"this_property": ["Our DFT code, r²SCAN single point with density of states (6 atoms, 8×8×8 k-mesh, 15×15×15 k-mesh for the density of states): 17 s on 16 vCPUs (AMD EPYC)."]}}